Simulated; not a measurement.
{"material": "Pnma MoO₃(100) on P-3m1 Ac₂O₃(0001)", "family": "junctions of semiconductors and insulators", "design": {"substrate": "Ac2O3", "film": "MoO3", "fit": 1}, "method": "One abrupt interface between two stoichiometric slabs in vacuum, at 0 K, with the film strained to the substrate. Indices are on the axes of each space group's standard setting. Each crystal was relaxed beforehand in r²SCAN+rVV10 in VASP. The learned potential PET-MAD ranked its faces and endings, and with D3 chose the arrangement, and but for magnetic metals and some other magnets set the film's thinning and inner displacements and each slab's far face, which DFT holds as they are. r²SCAN+rVV10 in our DFT code (PAW, 480 eV, dipole correction) relaxed up to 6 Å on each side of the interface, and the same atoms of each slab alone, for up to three pairs of endings. The values are those of the pair with the highest work of separation less the cost of its two cuts, which is the potential's less what the bare slabs gain in DFT. Band edges are those of the unstrained bulk crystals in HSE06, plus any spin–orbit shift from r²SCAN in VASP, lined up by the atoms' potentials in each slab's middle, and followed to the interface along any field there.", "check_against_measurements": {"summary": "The valence offsets were compared with published measurements on 103 pairs, whatever face was measured, and the conduction offsets on 40, many of them derived from measured gaps. They were 0.91 and 0.93 eV off (root mean square). Half of the valence offsets were within 0.38 eV, but 19 missed by over 1 eV, and the worst by 3.9 eV. Sorted afterwards, those with a face that is said to be made neutral by a partly filled plane, or with a warning of a field, did no better than predicting no change, and those with a gap of over 6 eV were about 1.2 eV off. The work and the dipole are unchecked. About a fifth of the library was added after this comparison: most of its magnets, ordered alloys and semimetals, every crystal of over 24 atoms, and those with Pr, Nd or a noble gas.", "properties": {"valence offset": {"bar": "missed, with a mean error in a change of 0.92 eV, against a bar of 0.35 and 1.76 for predicting no change", "least_change_taken_as_resolved": "0.95 eV"}, "conduction offset": {"bar": "missed, with a mean error in a change of 0.70 eV, against a bar of 0.35 and 1.42 for predicting no change", "least_change_taken_as_resolved": "0.95 eV"}}}, "warnings": ["Nothing tests how far the two crystals would react in time, or whether this interface could be grown. Other faces, endings or oxygen contents can give very different values."], "caution": "Some of these results are doubtful; see the notes after them.", "substrate": {"formula": "Ac2O3", "space_group": "P-3m1", "lattice_lengths_A": [4.085, 4.085, 6.266], "face": "(0001)", "cells_in_the_ending": 1, "outer_planes_before_relaxing": "O, Ac at 0.7 Å, O at 2.2 Å", "on_the_relaxed_bare_face": "each element's outermost atom lies at a depth of 0.0 Å for O and 0.6 Å for Ac", "hse06_gap_eV": 4.88, "r2scan_rvv10_gap_without_spin_orbit_coupling_eV": 4.04, "spin_orbit_coupling_included": true, "bare_ionisation_energy_eV": 5.77, "bare_electron_affinity_eV": 0.89}, "film": {"formula": "MoO3", "space_group": "Pnma", "lattice_lengths_A": [13.616, 3.687, 3.901], "face": "(100)", "cells_in_the_ending": 1, "outer_planes_before_relaxing": "O, MoO at 1.8 Å, O at 2.2 Å", "on_the_relaxed_bare_face": "each element's outermost atom lies at a depth of 0.0 Å for O and 1.7 Å for Mo", "note": "The lattice lengths are the unstrained crystal's, and the bare levels the strained film's.", "hse06_gap_eV": 3.2, "r2scan_rvv10_gap_without_spin_orbit_coupling_eV": 2.25, "spin_orbit_coupling_included": true, "bare_ionisation_energy_eV": 9.65, "bare_electron_affinity_eV": 6.45}, "fit": "2 cells of MoO₃(100) on 2 of Ac₂O₃(0001), with [001] along [11-20], in 28.9 Å² and 78 atoms; the film is strained by +4.7% and −4.0% in the plane and +0.6% along its normal", "values": {"valence_offset_eV": -2.96, "conduction_offset_eV": -4.64, "work_of_separation_J_per_m2": 0.4, "shortest_distance_across_A": 2.73, "interface_dipole_eV": 0.92, "alignment": "staggered (type II), with the lower conduction edge in MoO₃ and the higher valence edge in Ac₂O₃"}, "standard_errors": {"valence_offset_eV": 0.2, "conduction_offset_eV": 0.2, "interface_dipole_eV": 0.2}, "definitions": {"valence_offset_eV": "The film's valence edge less the substrate's.", "conduction_offset_eV": "The film's conduction edge less the substrate's.", "work_of_separation_J_per_m2": "The energy to part the interface into two relaxed slabs, with the film still strained.", "shortest_distance_across_A": "The shortest distance between an atom of the substrate and one of the film.", "interface_dipole_eV": "How far joining raises the film's levels against the substrate's, from where a common vacuum level puts them.", "standard_errors": "Rough allowances for tied endings, a field in a slab, charge in r²SCAN's bands or a semimetal's gap on the k-mesh. They aren't statistical, and leave out the method's own error."}, "search": ["the learned potential PET-MAD, with D3's dispersion, relaxed 32 placings, and has a work of separation of 1.89 J/m² for this one", "Ac₂O₃ ends, before relaxing and in one cell of its face, in O, Ac at 0.7 Å, O at 2.2 Å", "MoO₃ ends, before relaxing and in one cell of its face, in O, MoO at 1.8 Å, O at 2.2 Å"], "other_endings": [], "bonding": "shortest distance across 2.73 Å (O–Ac, the film's atom first); contacts within 1.17 times their covalent radii and 0.7 Å of both atoms' shortest: O–Ac 3.5 per nm² at 2.73 Å", "structure": {"cell_A": [[4.085, 0.0, 0.0], [0.0, 7.075, 0.0], [0.0, 0.0, 51.2]], "symbols": "O Ac O Ac O O Ac O Ac O O Ac O Ac O O Ac O Ac O O Ac O Ac O O Ac O Ac O O Mo O O O O Mo O O Mo O O O O Mo O O Mo O O O O Mo O O Mo O O O O Mo O O Mo O O O O Mo O O Mo O O O O Mo O", "substrate_atoms": 30, "positions_from_the_learned_potential_A": [[4.08, 2.36, 6.53], [2.03, 1.18, 7.04], [4.08, 0.0, 8.61], [4.08, 2.36, 10.04], [2.04, 1.18, 10.74], [-0.0, 2.36, 12.51], [2.04, 1.18, 13.21], [0.0, 0.0, 14.74], [-0.0, 2.36, 16.27], [2.04, 1.18, 16.96], [4.08, 2.4, 18.6], [2.04, 1.17, 19.44], [0.01, 0.25, 20.74], [0.01, 2.3, 22.32], [2.05, 1.14, 22.84], [2.03, 5.9, 6.53], [4.08, 4.72, 7.04], [2.03, 3.54, 8.61], [2.04, 5.89, 10.04], [0.0, 4.72, 10.74], [2.04, 5.9, 12.51], [-0.0, 4.72, 13.21], [2.04, 3.54, 14.74], [2.04, 5.9, 16.27], [-0.0, 4.72, 16.96], [2.04, 5.84, 18.69], [4.08, 4.7, 19.54], [2.03, 3.32, 20.73], [2.03, 5.92, 22.81], [4.07, 4.81, 22.2], [0.27, 1.47, 44.67], [0.5, 1.47, 43.01], [2.22, 1.47, 42.83], [0.09, 3.24, 42.41], [0.14, 1.47, 40.58], [2.1, 3.24, 40.2], [3.81, 3.24, 39.99], [4.0, 3.24, 38.33], [1.97, 1.48, 37.77], [1.78, 1.45, 36.11], [0.07, 1.44, 35.91], [2.2, 3.22, 35.54], [2.12, 1.44, 33.73], [0.18, 3.2, 33.36], [2.55, 3.2, 33.15], [2.35, 3.15, 31.48], [0.31, 1.4, 30.98], [0.5, 1.39, 29.33], [2.22, 1.39, 29.08], [0.1, 3.16, 28.65], [0.16, 1.38, 26.83], [2.11, 3.16, 26.51], [3.82, 3.17, 26.39], [0.01, 3.26, 24.68], [0.27, 5.01, 44.67], [0.5, 5.01, 43.01], [2.22, 5.0, 42.83], [0.09, 6.78, 42.41], [0.14, 5.01, 40.58], [2.1, 6.78, 40.2], [3.81, 6.78, 39.99], [4.0, 6.78, 38.33], [1.97, 5.02, 37.77], [1.78, 4.99, 36.11], [0.07, 4.98, 35.91], [2.2, 6.75, 35.54], [2.12, 4.98, 33.73], [0.18, 6.74, 33.36], [2.55, 6.73, 33.15], [2.35, 6.69, 31.48], [0.31, 4.94, 30.98], [0.51, 4.94, 29.33], [2.22, 4.94, 29.09], [0.1, 6.71, 28.65], [0.16, 4.95, 26.87], [2.12, 6.69, 26.38], [3.85, 6.7, 26.32], [0.02, 6.59, 24.58]], "relaxed_positions_A": [[4.08, 2.36, 6.53], [2.03, 1.18, 7.04], [4.08, 0.0, 8.61], [4.08, 2.36, 10.04], [2.04, 1.18, 10.74], [0.0, 2.36, 12.51], [2.04, 1.18, 13.21], [0.0, 0.0, 14.74], [0.0, 2.36, 16.27], [2.04, 1.18, 16.96], [4.08, 2.36, 18.77], [2.04, 1.19, 19.47], [0.0, 0.04, 21.01], [0.0, 2.36, 22.52], [2.04, 1.21, 23.14], [2.03, 5.9, 6.53], [4.08, 4.72, 7.04], [2.03, 3.54, 8.61], [2.04, 5.89, 10.04], [0.0, 4.72, 10.74], [2.04, 5.9, 12.51], [0.0, 4.72, 13.21], [2.04, 3.54, 14.74], [2.04, 5.9, 16.27], [0.0, 4.72, 16.96], [2.04, 5.9, 18.79], [4.08, 4.71, 19.49], [2.04, 3.51, 20.93], [2.04, 5.96, 22.56], [4.08, 4.74, 23.0], [0.26, 1.33, 45.12], [0.48, 1.33, 43.47], [2.2, 1.33, 43.28], [0.07, 3.1, 42.87], [0.12, 1.33, 41.03], [2.08, 3.1, 40.66], [3.79, 3.1, 40.44], [3.98, 3.1, 38.78], [1.96, 1.34, 38.23], [1.77, 1.31, 36.56], [0.06, 1.3, 36.36], [2.18, 3.08, 35.99], [2.1, 1.3, 34.19], [0.16, 3.06, 33.81], [2.54, 3.06, 33.6], [2.34, 3.01, 31.93], [0.29, 1.27, 31.43], [0.51, 1.26, 29.77], [2.22, 1.26, 29.57], [0.09, 3.04, 29.16], [0.12, 1.24, 27.43], [2.07, 3.02, 27.01], [3.79, 3.01, 26.85], [-0.05, 2.91, 25.19], [0.26, 4.87, 45.12], [0.48, 4.87, 43.47], [2.2, 4.87, 43.28], [0.07, 6.64, 42.87], [0.12, 4.87, 41.03], [2.08, 6.64, 40.66], [3.79, 6.64, 40.44], [3.98, 6.64, 38.78], [1.96, 4.88, 38.23], [1.77, 4.85, 36.56], [0.06, 4.84, 36.36], [2.18, 6.62, 35.99], [2.1, 4.84, 34.19], [0.16, 6.6, 33.81], [2.54, 6.6, 33.6], [2.34, 6.55, 31.93], [0.29, 4.8, 31.43], [0.51, 4.8, 29.77], [2.22, 4.8, 29.57], [0.09, 6.56, 29.18], [0.13, 4.8, 27.35], [2.09, 6.56, 26.93], [3.81, 6.58, 26.77], [-0.04, 6.66, 25.11]], "largest_force_eV_per_A": 0.072}, "notes_on_the_results": {"warnings": ["In r²SCAN's narrower gaps the two crystals' bands overlap, so charge that passes between them may make the offsets too small."]}, "run_times": ["structure search with the learned potential PET-MAD and D3 (78 atoms): 221 s on 16 vCPUs (AMD EPYC).", "r²SCAN+rVV10 potentials and edges of a bulk crystal in our DFT code (5 atoms): 3 s on 16 vCPUs (AMD EPYC).", "HSE06 band edges of a bulk crystal in our DFT code (5 atoms): 62 s on 16 vCPUs (AMD EPYC).", "r²SCAN+rVV10 potentials and edges of a bulk crystal in our DFT code (16 atoms): 6 s on 16 vCPUs (AMD EPYC).", "HSE06 band edges of a bulk crystal in our DFT code (16 atoms): 13 s on 16 vCPUs (Intel Xeon).", "r²SCAN+rVV10 relaxation of a slab in our DFT code, 2 runs (30 to 78 atoms): 131 to 3,385 s each on 16 vCPUs (AMD EPYC, Intel Xeon).", "r²SCAN+rVV10 single point of a slab in our DFT code, 2 runs (30 to 78 atoms): 70 to 530 s each on 16 vCPUs (AMD EPYC, Intel Xeon).", "r²SCAN+rVV10 relaxation of a slab in our DFT code (48 atoms): 172 s on 16 vCPUs (Intel Xeon).", "r²SCAN+rVV10 single point of a slab in our DFT code (48 atoms): 39 s on 16 vCPUs (Intel Xeon)."]}